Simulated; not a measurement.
{"material": "Fm-3m PbSe(110) on R3m GeTe(11-20)", "family": "junctions of semiconductors and insulators", "design": {"substrate": "GeTe", "film": "PbSe", "fit": 1}, "method": "One abrupt interface between two stoichiometric slabs in vacuum, at 0 K, with the film strained to the substrate. Indices are on the axes of each space group's standard setting. Each crystal was relaxed beforehand in r²SCAN+rVV10 in VASP. The learned potential PET-MAD ranked its faces and endings, and with D3 chose the arrangement, and but for magnetic metals and some other magnets set the film's thinning and inner displacements and each slab's far face, which DFT holds as they are. r²SCAN+rVV10 in our DFT code (PAW, 480 eV, dipole correction) relaxed up to 6 Å on each side of the interface, and the same atoms of each slab alone, for up to three pairs of endings. The values are those of the pair with the highest work of separation less the cost of its two cuts, which is the potential's less what the bare slabs gain in DFT. Band edges are those of the unstrained bulk crystals in HSE06, plus any spin–orbit shift, lined up by the atoms' potentials in each slab's middle, and followed to the interface along any field there. The spin–orbit shifts of GeTe and PbSe are HSE06's own, on that build. They're how far the whole zone's edges move, against the mean potential, when the coupling is turned on.", "check_against_measurements": {"summary": "The valence offsets were compared with published measurements on 103 pairs, whatever face was measured, and the conduction offsets on 40, many of them derived from measured gaps. They were 0.91 and 0.93 eV off (root mean square). Half of the valence offsets were within 0.38 eV, but 19 missed by over 1 eV, and the worst by 3.9 eV. Sorted afterwards, those with a face that is said to be made neutral by a partly filled plane, or with a warning of a field, did no better than predicting no change, and those with a gap of over 6 eV were about 1.2 eV off. The work and the dipole are unchecked. About a fifth of the library was added after this comparison: most of its magnets, ordered alloys and semimetals, every crystal of over 24 atoms, and those with Pr, Nd or a noble gas.", "properties": {"valence offset": {"bar": "missed, with a mean error in a change of 0.92 eV, against a bar of 0.35 and 1.76 for predicting no change", "least_change_taken_as_resolved": "0.95 eV"}, "conduction offset": {"bar": "missed, with a mean error in a change of 0.70 eV, against a bar of 0.35 and 1.42 for predicting no change", "least_change_taken_as_resolved": "0.95 eV"}}}, "known_limit": "Our DFT code often warns that a k-mesh, which is shifted off Γ, lacks the crystal's symmetry. For 107 bulk crystals with that warning, the HSE06 gaps were within 0.1 eV of VASP's. Its effect on the slabs is untested.", "warnings": ["Nothing tests how far the two crystals would react in time, or whether this interface could be grown. Other faces, endings or oxygen contents can give very different values."], "caution": "Some of these results are doubtful; see the notes after them.", "substrate": {"formula": "GeTe", "space_group": "R3m", "lattice_lengths_A": [4.177, 4.177, 10.751], "face": "(11-20)", "cells_in_the_ending": 1, "outer_planes_before_relaxing": "GeTe, GeTe at 2.1 Å", "on_the_relaxed_bare_face": "each element's outermost atom lies at a depth of 0.0 Å for Te and 0.2 Å for Ge", "hse06_gap_eV": 0.6, "r2scan_rvv10_gap_without_spin_orbit_coupling_eV": 0.55, "spin_orbit_coupling_included": true, "bare_ionisation_energy_eV": 4.68, "bare_electron_affinity_eV": 4.08}, "film": {"formula": "PbSe", "space_group": "Fm-3m", "lattice_lengths_A": [6.145, 6.145, 6.145], "face": "(110)", "cells_in_the_ending": 1, "outer_planes_before_relaxing": "PbSe, PbSe at 2.2 Å", "on_the_relaxed_bare_face": "each element's outermost atom lies at a depth of 0.0 Å for Se and 0.1 Å for Pb", "note": "The lattice lengths are the unstrained crystal's, and the bare levels the strained film's.", "hse06_gap_eV": 0.15, "r2scan_rvv10_gap_without_spin_orbit_coupling_eV": 0.57, "spin_orbit_coupling_included": true, "bare_ionisation_energy_eV": 4.66, "bare_electron_affinity_eV": 4.51}, "fit": "1 cell of PbSe(110) on 1 of GeTe(11-20), with [1-10] along [1-10-1], in 25.9 Å² and 44 atoms; the film is strained by +1.0% and −3.9% in the plane and +1.0% along its normal", "values": {"valence_offset_eV": null, "conduction_offset_eV": null, "work_of_separation_J_per_m2": 0.94, "shortest_distance_across_A": 2.63, "interface_dipole_eV": null, "alignment": null}, "standard_errors": {}, "definitions": {"valence_offset_eV": "The film's valence edge less the substrate's.", "conduction_offset_eV": "The film's conduction edge less the substrate's.", "work_of_separation_J_per_m2": "The energy to part the interface into two relaxed slabs, with the film still strained.", "shortest_distance_across_A": "The shortest distance between an atom of the substrate and one of the film.", "interface_dipole_eV": "How far joining raises the film's levels against the substrate's, from where a common vacuum level puts them."}, "search": ["the learned potential PET-MAD, with D3's dispersion, relaxed 32 placings, and has a work of separation of 0.90 J/m² for this one", "GeTe ends, before relaxing and in one cell of its face, in GeTe, GeTe at 2.1 Å", "PbSe ends, before relaxing and in one cell of its face, in PbSe, PbSe at 2.2 Å"], "other_endings": [], "bonding": "shortest distance across 2.63 Å (Se–Ge, the film's atom first); contacts within 1.17 times their covalent radii and 0.7 Å of both atoms' shortest: Se–Ge 3.9 per nm² at 2.63 Å, Pb–Te 7.7 per nm² at 3.14–3.24 Å", "structure": {"cell_A": [[4.32, 0.0, 0.0], [0.281, 6.002, 0.0], [0.0, 0.0, 60.48]], "symbols": "Ge Te Ge Te Ge Te Ge Te Ge Te Ge Te Ge Te Ge Te Ge Te Ge Te Ge Te Pb Se Pb Se Pb Se Pb Se Pb Se Pb Se Pb Se Pb Se Pb Se Pb Se Pb Se", "substrate_atoms": 22, "positions_from_the_learned_potential_A": [[4.02, 0.07, 7.98], [4.1, 2.76, 7.72], [2.08, 2.94, 9.6], [2.08, 5.78, 9.79], [4.23, 0.08, 12.06], [4.14, 2.79, 11.98], [2.28, 2.99, 14.05], [2.13, 5.79, 14.05], [4.58, 5.99, 16.13], [4.15, 2.79, 16.13], [2.28, 2.99, 18.22], [2.13, 5.79, 18.22], [4.58, 5.99, 20.31], [4.15, 2.79, 20.31], [2.28, 2.99, 22.4], [2.13, 5.79, 22.4], [4.56, 5.98, 24.52], [4.15, 2.79, 24.51], [2.19, 2.97, 26.56], [2.11, 5.78, 26.64], [4.56, 5.99, 28.77], [4.12, 2.78, 28.63], [1.86, 3.0, 52.72], [2.0, 5.99, 52.76], [4.16, 5.99, 50.82], [4.02, 2.98, 50.79], [1.86, 2.98, 48.37], [2.0, 5.99, 48.37], [4.16, 5.98, 46.28], [4.02, 2.98, 46.28], [1.86, 2.98, 44.09], [2.0, 5.98, 44.09], [4.16, 5.98, 41.89], [4.02, 2.98, 41.89], [1.86, 2.98, 39.7], [2.0, 5.98, 39.7], [4.16, 5.98, 37.5], [4.02, 2.98, 37.5], [1.9, 2.98, 35.32], [1.97, 5.97, 35.28], [4.25, 5.98, 33.05], [4.06, 2.97, 33.17], [2.01, 2.96, 30.98], [1.96, 5.91, 30.82]], "relaxed_positions_A": [[4.02, 0.07, 7.98], [4.1, 2.76, 7.72], [2.08, 2.94, 9.6], [2.08, 5.78, 9.79], [4.23, 0.08, 12.06], [4.14, 2.79, 11.98], [2.28, 2.99, 14.05], [2.13, 5.79, 14.05], [4.58, 5.99, 16.13], [4.15, 2.79, 16.13], [2.28, 2.99, 18.22], [2.13, 5.79, 18.22], [4.58, 5.99, 20.31], [4.15, 2.79, 20.31], [2.28, 2.99, 22.4], [2.13, 5.79, 22.4], [4.58, 5.99, 24.51], [4.15, 2.81, 24.49], [2.21, 2.99, 26.55], [2.12, 5.8, 26.63], [4.58, 5.98, 28.76], [4.11, 2.8, 28.62], [1.85, 2.96, 52.7], [1.99, 5.95, 52.74], [4.15, 5.95, 50.79], [4.01, 2.95, 50.76], [1.85, 2.95, 48.35], [1.99, 5.95, 48.35], [4.15, 5.95, 46.25], [4.01, 2.95, 46.25], [1.85, 2.95, 44.06], [1.99, 5.95, 44.06], [4.15, 5.95, 41.86], [4.01, 2.95, 41.86], [1.85, 2.95, 39.67], [1.99, 5.95, 39.67], [4.15, 5.95, 37.47], [4.01, 2.95, 37.47], [1.9, 2.96, 35.3], [1.96, 5.94, 35.25], [4.25, 5.96, 33.04], [4.04, 2.93, 33.14], [2.02, 2.96, 30.96], [1.94, 5.9, 30.78]], "largest_force_eV_per_A": 0.033}, "notes_on_the_results": {"warnings": ["Spin–orbit coupling may close or invert PbSe's gap, so its edges may be out by a few tenths of an eV.", "The comparison with measurements had no search of the whole zone, and took every spin–orbit shift from r²SCAN, so it doesn't test how the edges of GeTe and PbSe are found here."], "why_null": "Values of valence_offset_eV, conduction_offset_eV, interface_dipole_eV and alignment that aren't known to be sound are left out."}, "run_times": ["structure search with the learned potential PET-MAD and D3 (44 atoms): 82 s on 16 vCPUs (AMD EPYC).", "r²SCAN+rVV10 potentials and edges of a bulk crystal in our DFT code, 2 runs (2 atoms): 4 to 11 s each on 16 vCPUs (AMD EPYC).", "HSE06 band edges of a bulk crystal in our DFT code, 2 runs (2 atoms): 6 to 11 s each on 16 vCPUs (AMD EPYC).", "r²SCAN+rVV10 relaxation of a slab in our DFT code, 3 runs (22 to 44 atoms): 28 to 94 s each on 16 vCPUs (AMD EPYC).", "r²SCAN+rVV10 single point of a slab in our DFT code, 3 runs (22 to 44 atoms): 16 to 45 s each on 16 vCPUs (AMD EPYC).", "HSE06 band edges of GeTe, at listed points and over the zone, in our DFT code (2 atoms): 11 s on 16 vCPUs (AMD EPYC).", "HSE06 band edges of GeTe over the zone, without and with spin–orbit coupling, each started from r²SCAN, in our DFT code (2 atoms): 110 s on 16 vCPUs (Intel Xeon).", "HSE06 band edges of PbSe, at listed points and over the zone, in our DFT code (2 atoms): 9 s on 16 vCPUs (Intel Xeon).", "HSE06 band edges of PbSe over the zone, without and with spin–orbit coupling, each started from r²SCAN, in our DFT code (2 atoms): 41 s on 16 vCPUs (Intel Xeon)."]}